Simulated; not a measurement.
{"material": "R-3m Bi₂Te₂S(0001) on R-3m RbLaS₂(0001)", "family": "junctions of semiconductors and insulators", "design": {"substrate": "RbLaS2", "film": "Bi2Te2S", "fit": 1}, "method": "One abrupt interface between two stoichiometric slabs in vacuum, at 0 K, with the film strained to the substrate. Indices are on the axes of each space group's standard setting. Each crystal was relaxed beforehand in r²SCAN+rVV10 in VASP. The learned potential PET-MAD ranked its faces and endings, and with D3 chose the arrangement, and but for magnetic metals and some other magnets set the film's thinning and inner displacements and each slab's far face, which DFT holds as they are. r²SCAN+rVV10 in our DFT code (PAW, 480 eV, dipole correction) relaxed up to 6 Å on each side of the interface, and the same atoms of each slab alone, for up to three pairs of endings. The values are those of the pair with the highest work of separation less the cost of its two cuts, which is the potential's less what the bare slabs gain in DFT. Band edges are those of the unstrained bulk crystals in HSE06, plus any spin–orbit shift, lined up by the atoms' potentials in each slab's middle, and followed to the interface along any field there. The spin–orbit shifts of Bi₂Te₂S are HSE06's own, on that build. They're how far the whole zone's edges move, against the mean potential, when the coupling is turned on. The spin–orbit shifts of RbLaS₂ are from r²SCAN in VASP.", "check_against_measurements": {"summary": "The valence offsets were compared with published measurements on 103 pairs, whatever face was measured, and the conduction offsets on 40, many of them derived from measured gaps. They were 0.91 and 0.93 eV off (root mean square). Half of the valence offsets were within 0.38 eV, but 19 missed by over 1 eV, and the worst by 3.9 eV. Sorted afterwards, those with a face that is said to be made neutral by a partly filled plane, or with a warning of a field, did no better than predicting no change, and those with a gap of over 6 eV were about 1.2 eV off. The work and the dipole are unchecked. About a fifth of the library was added after this comparison: most of its magnets, ordered alloys and semimetals, every crystal of over 24 atoms, and those with Pr, Nd or a noble gas.", "properties": {"valence offset": {"bar": "missed, with a mean error in a change of 0.92 eV, against a bar of 0.35 and 1.76 for predicting no change", "least_change_taken_as_resolved": "0.95 eV"}, "conduction offset": {"bar": "missed, with a mean error in a change of 0.70 eV, against a bar of 0.35 and 1.42 for predicting no change", "least_change_taken_as_resolved": "0.95 eV"}}}, "known_limit": "Our DFT code often warns that a k-mesh, which is shifted off Γ, lacks the crystal's symmetry. For 107 bulk crystals with that warning, the HSE06 gaps were within 0.1 eV of VASP's. Its effect on the slabs is untested.", "warnings": ["Nothing tests how far the two crystals would react in time, or whether this interface could be grown. Other faces, endings or oxygen contents can give very different values."], "caution": "Some of these results are doubtful; see the notes after them.", "substrate": {"formula": "RbLaS2", "space_group": "R-3m", "lattice_lengths_A": [4.295, 4.295, 22.82], "face": "(0001)", "cells_in_the_ending": 2, "outer_planes_before_relaxing": "Rb, S₂ at 2.3 Å", "on_the_relaxed_bare_face": "each element's outermost atom lies at a depth of 0.0 Å for Rb, 1.9 Å for S and 3.4 Å for La", "hse06_gap_eV": 3.43, "r2scan_rvv10_gap_without_spin_orbit_coupling_eV": 2.92, "spin_orbit_coupling_included": true, "bare_ionisation_energy_eV": 2.78, "bare_electron_affinity_eV": -0.65}, "film": {"formula": "Bi2Te2S", "space_group": "R-3m", "lattice_lengths_A": [4.259, 4.259, 30.581], "face": "(0001)", "cells_in_the_ending": 1, "outer_planes_before_relaxing": "Te, Bi at 1.8 Å", "on_the_relaxed_bare_face": "each element's outermost atom lies at a depth of 0.0 Å for Te, 1.8 Å for Bi and 3.5 Å for S", "note": "The lattice lengths are the unstrained crystal's, and the bare levels the strained film's.", "hse06_gap_eV": 0.14, "r2scan_rvv10_gap_without_spin_orbit_coupling_eV": 0.61, "spin_orbit_coupling_included": true, "bare_ionisation_energy_eV": 5.39, "bare_electron_affinity_eV": 5.25}, "fit": "2 cells of Bi₂Te₂S(0001) on 2 of RbLaS₂(0001), with [1-210] along [11-20], in 32.0 Å² and 54 atoms; the film is strained by +0.9% and +0.9% in the plane and −1.5% along its normal", "values": {"valence_offset_eV": null, "conduction_offset_eV": null, "work_of_separation_J_per_m2": 0.22, "shortest_distance_across_A": 3.82, "interface_dipole_eV": null, "alignment": null}, "standard_errors": {"valence_offset_eV": null, "conduction_offset_eV": null, "interface_dipole_eV": null}, "definitions": {"valence_offset_eV": "The film's valence edge less the substrate's.", "conduction_offset_eV": "The film's conduction edge less the substrate's.", "work_of_separation_J_per_m2": "The energy to part the interface into two relaxed slabs, with the film still strained.", "shortest_distance_across_A": "The shortest distance between an atom of the substrate and one of the film.", "interface_dipole_eV": "How far joining raises the film's levels against the substrate's, from where a common vacuum level puts them.", "standard_errors": "Rough allowances for tied endings, a field in a slab, charge in r²SCAN's bands or a semimetal's gap on the k-mesh. They aren't statistical, and leave out the method's own error."}, "search": ["the learned potential PET-MAD, with D3's dispersion, relaxed 32 placings, and has a work of separation of 0.44 J/m² for this one", "RbLaS₂(0001) is made neutral by a partly filled outer plane, and ends, before relaxing and in 2 cells of its face, in Rb, S₂ at 2.3 Å", "Bi₂Te₂S ends, before relaxing and in one cell of its face, in Te, Bi at 1.8 Å"], "other_endings": [], "bonding": "shortest distance across 3.82 Å (Te–Rb, the film's atom first); contacts within 1.17 times their covalent radii and 0.7 Å of both atoms' shortest: Te–Rb 9.4 per nm² at 3.82–3.87 Å", "structure": {"cell_A": [[-2.148, 3.72, 0.0], [-6.443, -3.72, 0.0], [0.0, 0.0, 67.2]], "symbols": "Rb S S La La S S Rb Rb S S La La S S Rb Rb S S La La S S Rb Te Bi S Bi Te Te Bi S Bi Te Te Bi S Bi Te Te Bi S Bi Te Te Bi S Bi Te Te Bi S Bi Te", "substrate_atoms": 24, "positions_from_the_learned_potential_A": [[-4.33, -0.02, 7.56], [-6.42, -1.23, 9.57], [-2.19, -1.26, 9.51], [-2.14, 1.25, 11.02], [-4.32, -2.49, 11.1], [-4.27, 0.02, 12.59], [-0.03, -0.01, 12.59], [-4.3, 2.48, 14.83], [-6.44, -1.24, 14.83], [-4.3, -2.48, 17.1], [-2.15, 1.24, 17.1], [-8.59, 0.0, 18.63], [-4.3, 0.0, 18.63], [-4.3, 2.48, 20.16], [-6.44, -1.24, 20.16], [-2.15, 1.24, 22.43], [-4.3, -2.48, 22.43], [-4.32, -0.01, 24.59], [-6.42, -3.7, 24.61], [-6.46, -1.25, 26.22], [-2.13, -1.23, 26.12], [-2.18, 1.23, 27.59], [-4.26, -2.45, 27.67], [-4.25, 0.03, 29.75], [-6.34, -1.18, 59.64], [-4.2, 0.06, 57.89], [-4.2, -2.42, 56.15], [-6.34, -1.18, 54.45], [-4.19, 0.06, 52.69], [-4.19, -2.41, 49.59], [-2.04, -1.17, 47.83], [-4.19, 0.06, 46.12], [-4.19, -2.42, 44.4], [-2.05, -1.18, 42.65], [-4.19, 0.07, 39.55], [-4.19, -2.41, 37.79], [-2.04, -1.17, 36.06], [-4.17, 0.08, 34.38], [-4.2, -2.42, 32.62], [-2.05, -1.18, 59.64], [-6.34, -3.66, 57.89], [-2.05, 1.3, 56.15], [-2.04, -1.18, 54.45], [-6.34, -3.66, 52.69], [-2.04, 1.31, 49.59], [-6.34, -1.17, 47.83], [-6.34, -3.65, 46.12], [-2.04, 1.3, 44.4], [-6.34, -1.18, 42.65], [-6.34, -3.65, 39.55], [-2.04, 1.31, 37.79], [-6.34, -1.17, 36.05], [-6.36, -3.66, 34.37], [-2.03, 1.32, 32.58]], "relaxed_positions_A": [[-4.33, -0.02, 7.56], [-6.42, -1.23, 9.57], [-2.19, -1.26, 9.51], [-2.14, 1.25, 11.02], [-4.32, -2.49, 11.1], [-4.27, 0.02, 12.59], [-0.03, -0.01, 12.59], [-4.3, 2.48, 14.83], [-6.44, -1.24, 14.83], [-4.3, -2.48, 17.1], [-2.15, 1.24, 17.1], [-8.59, 0.0, 18.63], [-4.3, 0.0, 18.63], [-4.3, 2.48, 20.16], [-6.44, -1.24, 20.16], [-2.15, 1.24, 22.43], [-4.3, -2.48, 22.43], [-4.32, -0.01, 24.67], [-6.42, -3.7, 24.69], [-6.46, -1.25, 26.27], [-2.13, -1.23, 26.17], [-2.18, 1.22, 27.68], [-4.26, -2.46, 27.74], [-4.26, 0.02, 29.73], [-6.34, -1.17, 59.68], [-4.2, 0.06, 57.92], [-4.2, -2.42, 56.19], [-6.34, -1.18, 54.48], [-4.2, 0.06, 52.73], [-4.19, -2.41, 49.63], [-2.04, -1.17, 47.87], [-4.19, 0.07, 46.15], [-4.19, -2.42, 44.44], [-2.05, -1.18, 42.68], [-4.19, 0.07, 39.58], [-4.19, -2.41, 37.82], [-2.04, -1.17, 36.09], [-4.16, 0.08, 34.4], [-4.2, -2.42, 32.66], [-2.05, -1.17, 59.68], [-6.34, -3.66, 57.92], [-2.05, 1.3, 56.19], [-2.05, -1.18, 54.48], [-6.34, -3.66, 52.73], [-2.04, 1.31, 49.63], [-6.34, -1.17, 47.87], [-6.34, -3.65, 46.15], [-2.05, 1.3, 44.44], [-6.34, -1.18, 42.68], [-6.34, -3.65, 39.58], [-2.04, 1.31, 37.82], [-6.35, -1.18, 36.09], [-6.35, -3.66, 34.41], [-2.03, 1.32, 32.62]], "largest_force_eV_per_A": 0.014}, "notes_on_the_results": {"warnings": ["RbLaS₂'s bare levels, and so the dipole, are those of its partly filled plane, and may be far from a real surface's. So may the line-up, where the crystals hardly bond.", "Spin–orbit coupling may close or invert Bi₂Te₂S's gap, so its edges may be out by a few tenths of an eV.", "The comparison with measurements had no search of the whole zone, and took every spin–orbit shift from r²SCAN, so it doesn't test how the edges of Bi₂Te₂S are found here."], "why_null": "Values of valence_offset_eV, conduction_offset_eV, interface_dipole_eV and alignment that aren't known to be sound are left out."}, "run_times": ["structure search with the learned potential PET-MAD and D3 (54 atoms): 129 s on 16 vCPUs (AMD EPYC).", "r²SCAN+rVV10 potentials and edges of a bulk crystal in our DFT code, 2 runs (4 to 5 atoms): 6 to 14 s each on 16 vCPUs (AMD EPYC).", "HSE06 band edges of a bulk crystal in our DFT code, 2 runs (4 to 5 atoms): 11 to 16 s each on 16 vCPUs (AMD EPYC).", "r²SCAN+rVV10 relaxation of a slab in our DFT code, 3 runs (24 to 54 atoms): 41 to 163 s each on 16 vCPUs (AMD EPYC).", "r²SCAN+rVV10 single point of a slab in our DFT code, 3 runs (24 to 54 atoms): 33 to 227 s each on 16 vCPUs (AMD EPYC, Intel Xeon).", "HSE06 band edges of RbLaS₂, at listed points and over the zone, in our DFT code (4 atoms): 11 s on 16 vCPUs (AMD EPYC).", "HSE06 band edges of Bi₂Te₂S, at listed points and over the zone, in our DFT code (5 atoms): 21 s on 16 vCPUs (Intel Xeon).", "HSE06 band edges of Bi₂Te₂S over the zone, without and with spin–orbit coupling, each started from r²SCAN, in our DFT code (5 atoms): 418 s on 16 vCPUs (Intel Xeon)."]}